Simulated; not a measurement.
{"property": "how strain changes a point defect's energies", "host": "rock-salt MgO", "formula": "MgO", "defect": "B on a site of Mg paired with a vacancy of Mg", "symbol": "B_Mg–v_Mg", "method": "Plane-wave PAW DFT, in a supercell of 160 sites with one k-point away from Γ, Gaussian smearing of 0.01 eV and no symmetry, at 0 K and without vibrations, dispersion or spin–orbit coupling. Each charge starts from its own lowest site, structure and spin, which a search of many sites, rebonded shapes and random moves had found in r²SCAN and HSE06, without strain and with an older build. At the charge +1 the start is instead a lower state that another HSE06 run had found. HSE06 relaxed the atoms to 0.005 eV/Å without strain, and to 0.01 at each strain of the series. DD-r²SCAN, r²SCAN and HSEsol each moved the atoms again, without strain. Each method has its own lattice and elastic constants, and its cutoff's middle is 510 eV in HSE06, 570 eV in DD-r²SCAN, 570 eV in r²SCAN and 570 eV in HSEsol. DD-r²SCAN is a dielectric-dependent global hybrid on r²SCAN, whose 33.3% of exact exchange is the inverse of r²SCAN's optical permittivity. G₀W₀ gives only the slope of the host's gap, on r²SCAN's orbitals and lattice and among 6×6×6 k-points. Each relaxed cell was searched for lower electronic states, with an open shell's net spin held. A strained one starts from the unstrained structure and magnetic order, so another form may come lower under strain. Dipoles come from the stress less the perfect supercell's, averaged over the defect's own symmetry. Charged formation energies have Kumagai and Oba's correction, with r²SCAN's static permittivity and its slope in the strain. Their dipoles take the band edge's own slope, in place of the program's estimated offset.", "known_error": "Against measurements, and as a share of their mean size, HSE06 missed the volumes of 12 dopants in Si, Ge, GaAs and diamond by 20% on average, the pressure shifts of 16 levels in Si, Ge, GaAs and InP by 19%, and the traceless dipoles of 6 defects in Si and diamond by 26%, with every clear sign right. Most of those levels' shifts are largely the band's own. No other host was checked, and so no oxide or nitride.", "definitions": "Strain and stress are positive in tension. The conventional cell's a lies along x and its b in the plane of x and y, and tensors are listed as xx, yy, zz, yz, xz and xy. The elastic dipole is minus the formation energy's slope in the strain, with the atoms' chemical potentials fixed. The relaxation volume is that energy's slope in the pressure, where 1 Å³ is 6.24 meV/GPa. It's the crystal's change of volume at a fixed number of sites. An atom's listed neighbours are only its nearest, and may leave out bonds that are over about a tenth longer. So these volumes and the series leave out the new site that a vacancy's atom may take elsewhere, which its formation volume and enthalpy would include. A charged defect's values depend on where its electrons go, and have the Fermi level tied to the valence band's top unless they name the conduction band. Where a strain splits either edge, dipoles and slopes take its mean, while the series takes the highest valence state and the lowest conduction one. Under biaxial strain the crystal is a film on the named plane with a free face, and under uniaxial stress a bar along the named direction with free sides, both by linear elasticity. Slopes are for the printed orientation under each equivalent plane or direction. The series takes at each sign the one that lowers the energy most, as if the defect could turn. Each charge is oriented and turned by itself, so the difference of two charges' printed slopes needn't be a level's.", "notes": ["By the search and further runs it can also take the charge +2, at which it wasn't strained.", "All the methods share a supercell and k-point that needn't have the host's symmetry. Where an unpaired electron has nearly equal orbitals to choose from, that can pick one or turn the dipole.", "r²SCAN has no value for the charge 0, since its spin was shared out differently."], "host_crystal": {"space_group": "Fm-3m", "a_b_c_Å": {"HSE06": [4.202, 4.202, 4.202], "DD-r²SCAN": [4.166, 4.166, 4.166], "r²SCAN": [4.204, 4.204, 4.204], "HSEsol": [4.175, 4.175, 4.175]}, "volume_per_atom_Å3": {"HSE06": 9.27, "DD-r²SCAN": 9.04, "r²SCAN": 9.29, "HSEsol": 9.1}, "bulk_modulus_GPa": {"HSE06": 167, "DD-r²SCAN": 181, "r²SCAN": 167, "HSEsol": 173}, "elastic_constants_in_HSE06_GPa": {"C11": 306, "C12": 97, "C44": 155}, "band_gap_eV": {"HSE06": 6.55, "DD-r²SCAN": 8.94, "r²SCAN": 5.69, "HSEsol": 6.69}, "gap_under_pressure_meV_per_GPa": {"HSE06": 64.5, "DD-r²SCAN": 64.7, "r²SCAN": 61.2, "HSEsol": 63.3, "G₀W₀": 73.0}, "dipole_to_add_per_unit_charge_for_the_conduction_band_in_HSE06_eV": [10.8, 10.8, 10.8, 0.0, 0.0, 0.0]}, "states": [{"charge": 1, "net_spin_μB": 0, "structure_in_HSE06": {"point_group_within_0.1_Å": "1", "in_words": "One B has 4 O at 1.47 to 1.52 Å, and lies 0.70 Å from a site of Mg, which in the perfect crystal has 6 neighbours at a mean 2.10 Å. One O lies between the sites, with 1 O at 1.46 Å, 1 B at 1.52 Å and 1 Mg at 2.13 Å. A site of O, which in the perfect crystal has 6 neighbours at a mean 2.10 Å, is empty, with 4 Mg at 2.21 to 2.29 Å and 1 B at 2.51 Å from its middle. A site of Mg, which in the perfect crystal has 6 neighbours at a mean 2.10 Å, is empty, with 5 O at 2.23 to 2.33 Å from its middle. The host's other largest moves are O by 0.47 Å and O by 0.37 Å.", "nearest_atoms_Å": ["O 0.47 0.69 0.59", "B 1.47 0.10 -0.39", "O 1.10 0.65 1.91", "O 1.36 -1.34 -0.18", "O 1.09 0.53 -1.76", "O 2.88 0.56 -0.11", "Mg -1.02 0.58 2.12", "Mg -0.96 0.56 -2.31", "O -0.95 -3.68 -0.11", "O -0.95 -1.43 2.13", "O -0.95 -1.44 -2.33", "O -3.20 -1.42 -0.10", "Mg -0.87 2.91 -0.07", "Mg -3.25 0.59 -0.10"]}, "Bader_charges_and_volumes_in_HSE06": "B +2.40 e and 1.2 Å³; O -0.87 e and 12.0 Å³; the perfect host's Mg +1.74 e and 4.5 Å³; the perfect host's O -1.74 e and 14.1 Å³", "elastic_dipole_eV": {"HSE06": [3.2, 8.4, 4.7, 3.3, -2.7, -0.3], "DD-r²SCAN": [3.0, 8.5, 4.3, 3.5, -2.8, -0.2], "r²SCAN": [3.1, 8.3, 4.5, 3.3, -2.8, -0.3], "HSEsol": [3.1, 8.2, 4.4, 3.3, -2.7, -0.2]}, "relaxation_volume_Å3": {"HSE06": 5.2, "DD-r²SCAN": 4.7, "r²SCAN": 5.1, "HSEsol": 4.8}, "relaxation_volume_with_the_Fermi_level_at_the_conduction_band_Å3": {"HSE06": 15.6, "DD-r²SCAN": 15.0, "r²SCAN": 14.9, "HSEsol": 15.0}, "slopes_of_the_formation_energy": {"meV_per_%_of_biaxial_strain": {"(0 0 1)": {"HSE06": -87, "DD-r²SCAN": -88, "r²SCAN": -87, "HSEsol": -87}, "(0 1 0)": {"HSE06": -25, "DD-r²SCAN": -22, "r²SCAN": -25, "HSEsol": -25}, "(1 0 0)": {"HSE06": -110, "DD-r²SCAN": -110, "r²SCAN": -109, "HSEsol": -107}}, "meV_per_%_of_strain_under_uniaxial_stress": {"[1 1 0]": {"HSE06": -38, "DD-r²SCAN": -39, "r²SCAN": -38, "HSEsol": -38}, "[1 -1 0]": {"HSE06": -44, "DD-r²SCAN": -44, "r²SCAN": -44, "HSEsol": -43}, "[1 0 -1]": {"HSE06": -40, "DD-r²SCAN": -41, "r²SCAN": -41, "HSEsol": -41}, "[0 1 1]": {"HSE06": -87, "DD-r²SCAN": -89, "r²SCAN": -86, "HSEsol": -85}, "[1 0 1]": {"HSE06": 16, "DD-r²SCAN": 20, "r²SCAN": 17, "HSEsol": 17}, "[0 1 -1]": {"HSE06": -18, "DD-r²SCAN": -15, "r²SCAN": -17, "HSEsol": -15}}}}, {"charge": 0, "net_spin_μB": 1, "structure_in_HSE06": {"point_group_within_0.04_Å": "m", "in_words": "One B lies between the sites, with 3 O at 1.39 to 1.44 Å. A site of Mg, which in the perfect crystal has 6 neighbours at a mean 2.10 Å, is empty, with 3 O at 1.76 to 1.80 Å and 3 O at 2.24 to 2.25 Å from its middle. A site of Mg, which in the perfect crystal has 6 neighbours at a mean 2.10 Å, is empty, with 6 O at 2.08 to 2.25 Å from its middle. The host's other largest moves are O by 0.40 Å, O by 0.31 Å and O by 0.31 Å. The largest moments, in μB, are 0.73 on O.", "nearest_atoms_Å": ["B 0.29 0.29 0.32", "O -0.89 0.87 -0.13", "O 0.86 -0.89 -0.13", "O 0.77 0.78 1.59", "O -1.19 -1.20 -2.27", "O -3.41 -1.19 -0.17", "O -1.18 -3.41 -0.17", "O 0.91 0.91 -2.40", "O -1.18 -1.19 2.09", "O 3.16 0.92 -0.17", "O 0.92 3.16 -0.17"]}, "Bader_charges_and_volumes_in_HSE06": "B +2.40 e and 1.6 Å³", "elastic_dipole_eV": {"HSE06": [0.8, 0.8, 3.0, -2.2, -2.2, 3.5], "DD-r²SCAN": [0.8, 0.8, 3.0, -2.6, -2.6, 3.6], "HSEsol": [0.1, 0.1, 2.4, -2.0, -2.0, 3.3]}, "relaxation_volume_Å3": {"HSE06": 1.5, "DD-r²SCAN": 1.3, "HSEsol": 0.8}, "slopes_of_the_formation_energy": {"meV_per_%_of_biaxial_strain": {"(0 0 1)": {"HSE06": 4, "DD-r²SCAN": 3, "HSEsol": 12}, "(0 1 0), (1 0 0)": {"HSE06": -33, "DD-r²SCAN": -33, "HSEsol": -24}}, "meV_per_%_of_strain_under_uniaxial_stress": {"[1 1 0]": {"HSE06": -35, "DD-r²SCAN": -37, "HSEsol": -30}, "[1 -1 0]": {"HSE06": 39, "DD-r²SCAN": 40, "HSEsol": 41}, "[1 0 -1], [0 1 -1]": {"HSE06": -39, "DD-r²SCAN": -43, "HSEsol": -33}, "[0 1 1], [1 0 1]": {"HSE06": 8, "DD-r²SCAN": 12, "HSEsol": 10}}}}, {"charge": -1, "net_spin_μB": 0, "structure_in_HSE06": {"point_group_within_0.1_Å": "m", "in_words": "One B lies between the sites, with 3 O at 1.38 to 1.45 Å. A site of Mg, which in the perfect crystal has 6 neighbours at a mean 2.10 Å, is empty, with 3 O at 1.78 to 1.79 Å and 3 O at 2.25 Å from its middle. A site of Mg, which in the perfect crystal has 6 neighbours at a mean 2.10 Å, is empty, with 6 O at 2.09 to 2.25 Å from its middle. The host's other largest moves are O by 0.38 Å, O by 0.32 Å and O by 0.32 Å.", "nearest_atoms_Å": ["B 0.29 0.29 0.33", "O -0.88 0.87 -0.11", "O 0.88 -0.88 -0.11", "O 0.78 0.78 1.60", "O -3.43 -1.19 -0.16", "O -1.18 -3.43 -0.16", "O 0.92 3.16 -0.17", "O -1.18 -1.19 -2.41", "O 0.91 0.91 -2.41", "O 3.16 0.92 -0.17", "O -1.18 -1.19 2.09"]}, "Bader_charges_and_volumes_in_HSE06": "B +2.40 e and 1.6 Å³", "elastic_dipole_eV": {"HSE06": [0.7, 0.7, 4.8, -2.6, -2.6, 3.4], "DD-r²SCAN": [0.3, 0.3, 4.7, -2.7, -2.7, 3.5], "r²SCAN": [0.0, 0.0, 4.3, -2.6, -2.6, 3.4], "HSEsol": [0.1, 0.1, 4.3, -2.5, -2.5, 3.3]}, "relaxation_volume_Å3": {"HSE06": 2.0, "DD-r²SCAN": 1.5, "r²SCAN": 1.4, "HSEsol": 1.4}, "relaxation_volume_with_the_Fermi_level_at_the_conduction_band_Å3": {"HSE06": -8.3, "DD-r²SCAN": -8.8, "r²SCAN": -8.4, "HSEsol": -8.7}, "slopes_of_the_formation_energy": {"meV_per_%_of_biaxial_strain": {"(0 0 1)": {"HSE06": 17, "DD-r²SCAN": 23, "r²SCAN": 25, "HSEsol": 23}, "(0 1 0), (1 0 0)": {"HSE06": -51, "DD-r²SCAN": -48, "r²SCAN": -43, "HSEsol": -44}}, "meV_per_%_of_strain_under_uniaxial_stress": {"[1 1 0]": {"HSE06": -28, "DD-r²SCAN": -26, "r²SCAN": -23, "HSEsol": -24}, "[1 -1 0]": {"HSE06": 43, "DD-r²SCAN": 48, "r²SCAN": 47, "HSEsol": 46}, "[1 0 -1], [0 1 -1]": {"HSE06": -51, "DD-r²SCAN": -51, "r²SCAN": -48, "HSEsol": -47}, "[0 1 1], [1 0 1]": {"HSE06": 3, "DD-r²SCAN": 6, "r²SCAN": 7, "HSEsol": 6}}}}], "levels": [{"transition": "(+1/0)", "above_the_valence_band_eV": {"HSE06": 0.55, "DD-r²SCAN": 1.22, "HSEsol": 0.71}, "growth_of_its_distance_from_the_valence_band_meV_per_GPa": {"HSE06": -23, "DD-r²SCAN": -21, "HSEsol": -25}, "growth_of_its_distance_from_the_conduction_band_meV_per_GPa": {"HSE06": 88, "DD-r²SCAN": 86, "HSEsol": 89}}, {"transition": "(0/-1)", "above_the_valence_band_eV": {"HSE06": 0.65, "DD-r²SCAN": 1.76, "HSEsol": 0.59}, "growth_of_its_distance_from_the_valence_band_meV_per_GPa": {"HSE06": 3, "DD-r²SCAN": 1, "HSEsol": 4}, "growth_of_its_distance_from_the_conduction_band_meV_per_GPa": {"HSE06": 61, "DD-r²SCAN": 63, "HSEsol": 59}}], "agreement_of_the_methods": "Each of the defect's volumes and slopes has 3 to 4 methods. Of the 28 that aren't close to zero, they agree on every sign, and their range is a median 11% of the largest size. They agree on the order of the charges' volumes.", "series_in_HSE06": {"hydrostatic_pressure": {"volume_change_%": [-1.5, 0.0, 1.5], "pressure_GPa": [2.59, 0.0, -2.42], "band_gap_eV": [6.718, 6.554, 6.395], "charge_+1": {"change_in_formation_energy_meV": [77, 0, -88], "the_same_at_the_conduction_band_meV": [241, 0, -247], "mean_distance_from_B_to_its_4_nearest_O_Å": [1.493, 1.495, 1.497], "mean_distance_from_an_empty_site_of_Mg_to_its_neighbours_less_any_that_has_left_its_site_Å": [2.233, 2.25, 2.268]}, "charge_0": {"change_in_formation_energy_meV": [16, 0, -30], "mean_distance_from_B_to_its_3_nearest_O_Å": [1.404, 1.404, 1.405], "mean_distance_from_an_empty_site_of_Mg_to_its_neighbours_Å": [2.075, 2.089, 2.102]}, "charge_-1": {"change_in_formation_energy_meV": [23, 0, -35], "mean_distance_from_B_to_its_3_nearest_O_Å": [1.404, 1.405, 1.405], "mean_distance_from_an_empty_site_of_Mg_to_its_neighbours_Å": [2.093, 2.106, 2.119]}, "(+1/0)_above_the_valence_band_eV": [0.489, 0.55, 0.608], "(0/-1)_above_the_valence_band_eV": [0.652, 0.646, 0.64]}, "biaxial_strain_on_(0 0 1)_unless_another_is_named": {"strain_%": [-2.0, -1.0, 0.0, 1.0, 2.0], "stress_GPa": [-7.76, -3.63, 0.0, 3.2, 6.02], "volume_change_per_unit_strain": 1.36, "band_gap_eV": [6.792, 6.671, 6.554, 6.392, 6.232], "rise_of_the_valence_top_beyond_its_mean_slope_meV": [51, 29, 0, 15, 28], "charge_+1": {"plane": ["(0 1 0)", "(0 1 0)", null, "(1 0 0)", "(1 0 0)"], "change_in_formation_energy_meV": [42, 40, 0, -111, -250], "the_same_at_the_conduction_band_meV": [279, 156, 0, -273, -572], "mean_distance_from_B_to_its_4_nearest_O_Å": [1.489, 1.492, 1.495, 1.497, 1.498], "mean_distance_from_an_empty_site_of_Mg_to_its_neighbours_less_any_that_has_left_its_site_Å": [2.204, 2.227, 2.25, 2.263, 2.276]}, "charge_0": {"plane": ["(0 0 1)", "(0 0 1)", null, "(0 1 0)", "(0 1 0)"], "change_in_formation_energy_meV": [-76, -20, 0, -49, -128], "mean_distance_from_B_to_its_3_nearest_O_Å": [1.402, 1.403, 1.404, 1.405, 1.405], "mean_distance_from_an_empty_site_of_Mg_to_its_neighbours_Å": [2.065, 2.077, 2.089, 2.1, 2.112]}, "charge_-1": {"plane": ["(0 0 1)", "(0 0 1)", null, "(0 1 0)", "(0 1 0)"], "change_in_formation_energy_meV": [-170, -68, 0, -79, -189], "mean_distance_from_B_to_its_3_nearest_O_Å": [1.403, 1.404, 1.405, 1.405, 1.406], "mean_distance_from_an_empty_site_of_Mg_to_its_neighbours_Å": [2.082, 2.094, 2.106, 2.117, 2.13]}, "(+1/0)_above_the_valence_band_eV": [0.432, 0.49, 0.55, 0.612, 0.671], "(0/-1)_above_the_valence_band_eV": [0.551, 0.599, 0.646, 0.615, 0.585], "notes": ["At +2%, the two levels of the charge 0 are in reverse order, so it isn't stable at any Fermi level there."]}, "uniaxial_stress_along_[1 1 0]_unless_another_is_named": {"strain_%": [-1.0, 0.0, 1.0], "stress_GPa": [-3.36, 0.0, 3.15], "volume_change_per_unit_strain": 0.65, "band_gap_eV": [6.59, 6.554, 6.438], "rise_of_the_valence_top_beyond_its_mean_slope_meV": [33, 0, 45], "charge_+1": {"direction": ["[1 0 1]", null, "[0 1 1]"], "change_in_formation_energy_meV": [7, 0, -49], "the_same_at_the_conduction_band_meV": [43, 0, -165], "mean_distance_from_B_to_its_4_nearest_O_Å": [1.494, 1.495, 1.496], "mean_distance_from_an_empty_site_of_Mg_to_its_neighbours_less_any_that_has_left_its_site_Å": [2.239, 2.25, 2.256]}, "charge_0": {"direction": ["[1 -1 0]", null, "[1 0 -1]"], "change_in_formation_energy_meV": [-46, 0, -49], "mean_distance_from_B_to_its_3_nearest_O_Å": [1.403, 1.404, 1.404], "mean_distance_from_an_empty_site_of_Mg_to_its_neighbours_Å": [2.085, 2.089, 2.095]}, "charge_-1": {"direction": ["[1 -1 0]", null, "[1 0 -1]"], "change_in_formation_energy_meV": [-85, 0, -102], "mean_distance_from_B_to_its_3_nearest_O_Å": [1.404, 1.405, 1.405], "mean_distance_from_an_empty_site_of_Mg_to_its_neighbours_Å": [2.101, 2.106, 2.111]}, "(+1/0)_above_the_valence_band_eV": [0.497, 0.55, 0.549], "(0/-1)_above_the_valence_band_eV": [0.606, 0.646, 0.593]}}, "run_times": ["HSE06 relaxation and search for lower states of the perfect supercell, in the DFT code (160 atoms): 27 s on one H100.", "HSE06 relaxation and search for lower states, in the DFT code (159 atoms): 27 s on one H100.", "HSE06 relaxations and searches for lower states under strain of the perfect supercell, in the DFT code, 2 runs (160 atoms): 40 to 42 s each on one H100.", "HSE06 relaxations and searches for lower states under strain of the perfect supercell, in the DFT code, 6 runs (160 atoms): 40 to 85 s each on one H200.", "HSE06 relaxations and searches for lower states under strain, in the DFT code (159 atoms): 166 s on one H100.", "HSE06 relaxation and search for lower states, in the DFT code, 2 runs (159 atoms): 27 to 37 s each on one H200.", "HSE06 relaxations and searches for lower states under strain, in the DFT code, 2 runs (159 atoms): 139 to 183 s each on one H200.", "DD-r²SCAN relaxation and search for lower states of the perfect supercell, in the DFT code (160 atoms): 33 s on one H200.", "DD-r²SCAN relaxation and search for lower states, in the DFT code (159 atoms): 38 s on one H100.", "DD-r²SCAN relaxation and search for lower states, in the DFT code, 2 runs (159 atoms): 32 to 57 s each on one H200.", "r²SCAN relaxation and search for lower states of the perfect supercell, in the DFT code (160 atoms): 104 s on 8 vCPUs (AMD EPYC).", "r²SCAN relaxation and search for lower states, in the DFT code, 3 runs (159 atoms): 152 to 404 s each on 8 vCPUs (Intel Xeon).", "HSEsol relaxation and search for lower states of the perfect supercell, in the DFT code (160 atoms): 41 s on one H200.", "HSEsol relaxation and search for lower states, in the DFT code (159 atoms): 38 s on one H100.", "HSEsol relaxation and search for lower states, in the DFT code, 2 runs (159 atoms): 34 to 40 s each on one H200."]}